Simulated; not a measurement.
{"material": "Pnma NaMgF₃(101) on Cmcm La₃TaO₇(100)", "family": "junctions of semiconductors and insulators", "design": {"substrate": "La3TaO7", "film": "NaMgF3", "fit": 1}, "method": "One abrupt interface between two stoichiometric slabs in vacuum, at 0 K, with the film strained to the substrate. Indices are on the axes of each space group's standard setting. Each crystal was relaxed beforehand in r²SCAN+rVV10 in VASP. The learned potential PET-MAD ranked its faces and endings, and with D3 chose the arrangement, and but for magnetic metals and some other magnets set the film's thinning and inner displacements and each slab's far face, which DFT holds as they are. r²SCAN+rVV10 in our DFT code (PAW, 480 eV, dipole correction) relaxed up to 6 Å on each side of the interface, and the same atoms of each slab alone, for up to three pairs of endings. The values are those of the pair with the highest work of separation less the cost of its two cuts, which is the potential's less what the bare slabs gain in DFT. Band edges are those of the unstrained bulk crystals in HSE06, plus any spin–orbit shift from r²SCAN in VASP, lined up by the atoms' potentials in each slab's middle, and followed to the interface along any field there.", "check_against_measurements": {"summary": "The valence offsets were compared with published measurements on 103 pairs, whatever face was measured, and the conduction offsets on 40, many of them derived from measured gaps. They were 0.91 and 0.93 eV off (root mean square). Half of the valence offsets were within 0.38 eV, but 19 missed by over 1 eV, and the worst by 3.9 eV. Sorted afterwards, those with a face that is said to be made neutral by a partly filled plane, or with a warning of a field, did no better than predicting no change, and those with a gap of over 6 eV were about 1.2 eV off. The work and the dipole are unchecked. About a fifth of the library was added after this comparison: most of its magnets, ordered alloys and semimetals, every crystal of over 24 atoms, and those with Pr, Nd or a noble gas.", "properties": {"valence offset": {"bar": "missed, with a mean error in a change of 0.92 eV, against a bar of 0.35 and 1.76 for predicting no change", "least_change_taken_as_resolved": "0.95 eV"}, "conduction offset": {"bar": "missed, with a mean error in a change of 0.70 eV, against a bar of 0.35 and 1.42 for predicting no change", "least_change_taken_as_resolved": "0.95 eV"}}}, "warnings": ["Nothing tests how far the two crystals would react in time, or whether this interface could be grown. Other faces, endings or oxygen contents can give very different values."], "caution": "Some of these results are doubtful; see the notes after them.", "substrate": {"formula": "La3TaO7", "space_group": "Cmcm", "lattice_lengths_A": [11.17, 7.529, 7.749], "face": "(100)", "cells_in_the_ending": 1, "outer_planes_before_relaxing": "La₂, O₆ at 1.1 Å, La₂Ta₂O₂ at 2.5 Å", "on_the_relaxed_bare_face": "each element's outermost atom lies at a depth of 0.0 Å for La, 0.5 Å for O and 2.4 Å for Ta", "hse06_gap_eV": 4.93, "r2scan_rvv10_gap_without_spin_orbit_coupling_eV": 3.94, "spin_orbit_coupling_included": true, "bare_ionisation_energy_eV": 3.94, "bare_electron_affinity_eV": -0.99}, "film": {"formula": "NaMgF3", "space_group": "Pnma", "lattice_lengths_A": [5.442, 7.553, 5.269], "face": "(101)", "cells_in_the_ending": 1, "outer_planes_before_relaxing": "Na₂F₄, Na₂ at 0.5 Å, F₄ at 1.8 Å, Mg₄F at 2.2 Å", "on_the_relaxed_bare_face": "each element's outermost atom lies at a depth of 0.0 Å for Na, 0.1 Å for F and 1.9 Å for Mg", "note": "The lattice lengths are the unstrained crystal's, and the bare levels the strained film's.", "hse06_gap_eV": 9.61, "r2scan_rvv10_gap_without_spin_orbit_coupling_eV": 8.16, "spin_orbit_coupling_included": false, "bare_ionisation_energy_eV": 8.97, "bare_electron_affinity_eV": -0.64}, "fit": "1 cell of NaMgF₃(101) on 1 of La₃TaO₇(100), with [010] along [010], in 58.3 Å² and 188 atoms; the film is strained by +2.3% and −0.3% in the plane and −0.5% along its normal", "values": {"valence_offset_eV": -3.27, "conduction_offset_eV": 1.41, "work_of_separation_J_per_m2": 0.96, "shortest_distance_across_A": 2.14, "interface_dipole_eV": 1.76, "alignment": "straddling (type I), with the lower conduction edge in La₃TaO₇ and the higher valence edge in La₃TaO₇"}, "standard_errors": {"work_of_separation_J_per_m2": 0.03, "valence_offset_eV": 0.32, "conduction_offset_eV": 0.32, "interface_dipole_eV": 0.06, "shortest_distance_across_A": 0.05}, "definitions": {"valence_offset_eV": "The film's valence edge less the substrate's.", "conduction_offset_eV": "The film's conduction edge less the substrate's.", "work_of_separation_J_per_m2": "The energy to part the interface into two relaxed slabs, with the film still strained.", "shortest_distance_across_A": "The shortest distance between an atom of the substrate and one of the film.", "interface_dipole_eV": "How far joining raises the film's levels against the substrate's, from where a common vacuum level puts them.", "standard_errors": "Rough allowances for tied endings, a field in a slab, charge in r²SCAN's bands or a semimetal's gap on the k-mesh. They aren't statistical, and leave out the method's own error."}, "search": ["the learned potential PET-MAD, with D3's dispersion, relaxed 32 placings of 2 pairs of endings, and has a work of separation of 1.04 J/m² for this one", "La₃TaO₇ ends, before relaxing and in one cell of its face, in La₂, O₆ at 1.1 Å, La₂Ta₂O₂ at 2.5 Å", "NaMgF₃ ends, before relaxing and in one cell of its face, in Na₂F₄, Na₂ at 0.5 Å, F₄ at 1.8 Å, Mg₄F at 2.2 Å"], "other_endings": ["in the same DFT with NaMgF₃ ending in F₄, Mg₄F at 0.5 Å, F₃ at 0.9 Å, Na₂F₄ at 2.3 Å, which ranks 0.06 J/m² behind: valence offset −3.91 eV, conduction offset +0.77 eV, dipole +1.88 eV and work of separation 0.91 J/m², with a bare ionisation energy of 9.73 eV for NaMgF₃ and Mg–O nearest across (its joined cell's furthest atom, of O, moved 0.77 Å)", "another pair of endings ties with the first, in this ranking or in the potential's alone, so its values could have come first"], "bonding": "shortest distance across 2.14 Å (Na–O, the film's atom first); contacts within 1.17 times their covalent radii and 0.7 Å of both atoms' shortest: Na–O 10.3 per nm² at 2.14–2.49 Å, F–La 6.9 per nm² at 2.35–2.92 Å, Na–La 1.7 per nm² at 3.02 Å", "structure": {"cell_A": [[7.529, 0.0, 0.0], [0.0, 7.749, 0.0], [0.0, 0.0, 53.76]], "symbols": "La La O O O O O O La La Ta Ta O O O O O O O O La La La La O O O O O O La La Ta Ta O O O O O O O O La La La La O O O O O O La La Ta Ta O O O O O O O O La La La La O O O O O O La La Ta Ta O O O O O O O O La La F F F F Mg Mg Mg Mg F F F F Na Na F F F F Na Na F F F F Mg Mg Mg Mg F F F F Na Na F F F F Na Na F F F F Mg Mg Mg Mg F F F F Na Na F F F F Na Na F F F F Mg Mg Mg Mg F F F F Na Na F F F F Na Na F F F F Mg Mg Mg Mg F F F F Na Na F F F F Na Na", "substrate_atoms": 88, "positions_from_the_learned_potential_A": [[1.25, 5.81, 6.51], [6.27, 1.94, 6.52], [3.27, 5.81, 7.12], [4.25, 1.94, 7.11], [1.34, 3.71, 7.41], [1.35, 0.16, 7.41], [6.18, 4.04, 7.41], [6.18, 7.59, 7.4], [3.77, 7.75, 8.49], [3.76, 3.87, 8.49], [0.0, 0.0, 8.87], [7.53, 3.87, 8.87], [7.05, 1.94, 8.85], [0.47, 5.81, 8.84], [6.13, 4.15, 10.19], [6.13, 7.47, 10.19], [1.41, 3.6, 10.19], [1.4, 0.28, 10.19], [3.92, 1.94, 10.05], [3.61, 5.81, 10.05], [5.93, 1.94, 11.27], [1.6, 5.81, 11.28], [5.27, 5.81, 11.76], [2.26, 1.94, 11.76], [7.34, 5.81, 12.85], [0.19, 1.94, 12.85], [5.16, 3.61, 12.91], [5.16, 0.27, 12.91], [2.37, 4.14, 12.91], [2.37, 7.48, 12.91], [0.0, 0.0, 14.3], [0.0, 3.87, 14.3], [3.76, 0.0, 14.3], [3.76, 3.87, 14.3], [3.28, 1.94, 14.3], [4.25, 5.81, 14.3], [2.37, 4.14, 15.69], [2.37, 7.48, 15.69], [5.16, 3.61, 15.69], [5.16, 0.27, 15.69], [0.19, 1.94, 15.75], [7.34, 5.81, 15.75], [2.26, 1.94, 16.83], [5.27, 5.81, 16.83], [1.51, 5.81, 17.35], [6.02, 1.94, 17.35], [3.57, 5.81, 18.43], [3.96, 1.94, 18.43], [1.4, 3.61, 18.49], [1.4, 0.27, 18.49], [6.13, 4.14, 18.49], [6.13, 7.48, 18.49], [3.76, 0.0, 19.88], [3.76, 3.87, 19.88], [0.0, 0.0, 19.88], [0.0, 3.87, 19.88], [7.04, 1.94, 19.88], [0.49, 5.81, 19.88], [6.13, 4.14, 21.27], [6.13, 7.48, 21.27], [1.4, 3.61, 21.27], [1.4, 0.27, 21.27], [3.96, 1.94, 21.33], [3.57, 5.81, 21.33], [6.02, 1.94, 22.41], [1.51, 5.81, 22.41], [5.29, 5.81, 22.92], [2.23, 1.92, 22.94], [7.35, 5.8, 24.06], [0.19, 1.96, 24.04], [5.27, 3.6, 24.08], [5.22, 0.27, 24.07], [2.58, 4.18, 23.87], [2.42, 7.47, 24.09], [7.36, 0.04, 25.53], [7.37, 3.86, 25.54], [3.79, 0.01, 25.47], [3.78, 3.91, 25.39], [3.31, 1.94, 25.42], [4.3, 5.82, 25.44], [2.31, 4.12, 26.64], [2.6, 7.49, 27.01], [5.14, 3.71, 26.82], [5.27, 0.21, 26.78], [0.26, 1.94, 26.96], [7.14, 5.83, 27.01], [2.27, 2.03, 27.76], [5.19, 5.84, 27.89], [6.81, 5.16, 47.25], [4.71, 3.24, 46.93], [1.38, 3.24, 46.94], [3.05, 1.0, 47.03], [1.09, 5.14, 46.63], [1.2, 1.33, 46.59], [4.9, 1.33, 46.59], [5.01, 5.14, 46.63], [6.81, 1.5, 46.49], [5.09, 7.11, 46.35], [1.01, 7.11, 46.35], [3.05, 5.33, 46.44], [3.05, 3.35, 45.1], [3.05, 7.22, 45.01], [5.34, 4.8, 44.76], [0.75, 4.81, 44.76], [4.53, 1.62, 44.72], [1.56, 1.63, 44.72], [6.82, 6.87, 44.7], [6.82, 3.0, 44.57], [6.81, 0.98, 43.38], [4.55, 7.02, 43.22], [1.54, 7.02, 43.23], [3.05, 4.62, 43.17], [1.17, 1.2, 42.85], [1.16, 5.09, 42.86], [4.94, 5.09, 42.86], [4.93, 1.2, 42.85], [6.81, 5.58, 42.6], [5.29, 3.15, 42.51], [0.8, 3.15, 42.51], [3.05, 1.44, 42.34], [3.05, 7.11, 41.23], [3.05, 3.35, 41.13], [5.32, 0.77, 40.98], [0.78, 0.78, 40.98], [4.54, 5.39, 40.96], [1.56, 5.39, 40.96], [6.81, 2.82, 40.81], [6.82, 6.8, 40.71], [6.81, 4.72, 39.58], [4.57, 3.02, 39.45], [1.53, 3.02, 39.45], [3.05, 0.6, 39.34], [1.17, 4.96, 39.09], [1.17, 1.08, 39.09], [4.93, 1.08, 39.09], [4.93, 4.96, 39.09], [6.81, 1.56, 38.83], [5.3, 6.89, 38.73], [0.8, 6.89, 38.73], [3.05, 5.19, 38.59], [3.05, 3.11, 37.47], [3.05, 7.1, 37.36], [5.32, 4.52, 37.22], [0.78, 4.52, 37.22], [4.54, 1.39, 37.19], [1.56, 1.39, 37.19], [6.81, 6.57, 37.04], [6.82, 2.8, 36.94], [6.81, 0.72, 35.81], [4.57, 6.77, 35.68], [1.53, 6.77, 35.68], [3.05, 4.35, 35.58], [1.17, 0.96, 35.32], [1.17, 4.83, 35.32], [4.93, 4.83, 35.32], [4.93, 0.96, 35.32], [6.81, 5.31, 35.06], [5.3, 2.89, 34.96], [0.8, 2.89, 34.96], [3.05, 1.19, 34.83], [3.05, 6.85, 33.75], [3.02, 3.09, 33.66], [5.33, 0.47, 33.4], [0.71, 0.53, 33.45], [4.64, 5.23, 33.39], [1.51, 5.16, 33.4], [6.8, 2.66, 33.25], [6.85, 6.53, 33.24], [6.82, 4.57, 31.91], [4.65, 2.82, 32.03], [1.44, 2.8, 31.99], [3.03, 0.56, 31.94], [1.15, 4.72, 31.47], [1.04, 0.86, 31.59], [4.94, 0.87, 31.52], [4.97, 4.77, 31.52], [6.76, 1.32, 31.17], [5.12, 6.68, 30.81], [0.91, 6.64, 31.12], [3.07, 5.02, 31.21], [3.09, 2.9, 30.52], [2.94, 7.03, 30.21], [5.01, 4.15, 29.64], [1.38, 4.05, 29.52], [4.28, 1.22, 29.61], [1.57, 1.04, 29.75], [1.5, 5.68, 28.02], [5.98, 2.1, 28.43]], "relaxed_positions_A": [[1.25, 5.81, 6.51], [6.27, 1.94, 6.52], [3.27, 5.81, 7.12], [4.25, 1.94, 7.11], [1.34, 3.71, 7.41], [1.35, 0.16, 7.41], [6.18, 4.04, 7.41], [6.18, 7.59, 7.4], [3.77, 7.75, 8.49], [3.76, 3.87, 8.49], [0.0, 0.0, 8.87], [7.53, 3.87, 8.87], [7.05, 1.94, 8.85], [0.47, 5.81, 8.84], [6.13, 4.15, 10.19], [6.13, 7.47, 10.19], [1.41, 3.6, 10.19], [1.4, 0.28, 10.19], [3.92, 1.94, 10.05], [3.61, 5.81, 10.05], [5.93, 1.94, 11.27], [1.6, 5.81, 11.28], [5.27, 5.81, 11.76], [2.26, 1.94, 11.76], [7.34, 5.81, 12.85], [0.19, 1.94, 12.85], [5.16, 3.61, 12.91], [5.16, 0.27, 12.91], [2.37, 4.14, 12.91], [2.37, 7.48, 12.91], [0.0, 0.0, 14.3], [0.0, 3.87, 14.3], [3.76, 0.0, 14.3], [3.76, 3.87, 14.3], [3.28, 1.94, 14.3], [4.25, 5.81, 14.3], [2.37, 4.14, 15.69], [2.37, 7.48, 15.69], [5.16, 3.61, 15.69], [5.16, 0.27, 15.69], [0.19, 1.94, 15.75], [7.34, 5.81, 15.75], [2.26, 1.94, 16.83], [5.27, 5.81, 16.83], [1.51, 5.81, 17.35], [6.02, 1.94, 17.35], [3.57, 5.81, 18.43], [3.96, 1.94, 18.43], [1.4, 3.61, 18.49], [1.4, 0.27, 18.49], [6.13, 4.14, 18.49], [6.13, 7.48, 18.49], [3.76, 0.0, 19.88], [3.76, 3.87, 19.88], [0.0, 0.0, 19.88], [0.0, 3.87, 19.88], [7.04, 1.94, 19.88], [0.49, 5.81, 19.88], [6.13, 4.14, 21.27], [6.13, 7.48, 21.27], [1.4, 3.61, 21.27], [1.4, 0.27, 21.27], [3.96, 1.94, 21.33], [3.57, 5.81, 21.33], [6.02, 1.94, 22.41], [1.51, 5.81, 22.41], [5.29, 5.8, 22.92], [2.23, 1.92, 22.92], [7.35, 5.8, 24.06], [0.19, 1.94, 24.05], [5.26, 3.6, 24.08], [5.21, 0.26, 24.08], [2.55, 4.17, 23.9], [2.41, 7.46, 24.1], [7.39, 0.02, 25.53], [7.39, 3.85, 25.54], [3.79, 0.01, 25.46], [3.78, 3.89, 25.39], [3.31, 1.94, 25.42], [4.29, 5.82, 25.44], [2.34, 4.11, 26.69], [2.58, 7.5, 27.01], [5.15, 3.7, 26.83], [5.26, 0.21, 26.8], [0.28, 1.93, 26.97], [7.15, 5.81, 27.02], [2.29, 2.01, 27.78], [5.2, 5.82, 27.86], [6.81, 5.17, 47.32], [4.71, 3.26, 47.0], [1.38, 3.26, 47.01], [3.05, 1.02, 47.1], [1.09, 5.15, 46.7], [1.2, 1.35, 46.66], [4.9, 1.35, 46.66], [5.01, 5.15, 46.7], [6.81, 1.52, 46.56], [5.09, 7.13, 46.42], [1.01, 7.13, 46.42], [3.05, 5.35, 46.51], [3.05, 3.37, 45.17], [3.05, 7.24, 45.08], [5.34, 4.82, 44.83], [0.76, 4.82, 44.83], [4.53, 1.64, 44.79], [1.56, 1.65, 44.79], [6.82, 6.89, 44.77], [6.82, 3.02, 44.64], [6.81, 1.0, 43.45], [4.55, 7.04, 43.3], [1.54, 7.04, 43.3], [3.05, 4.63, 43.24], [1.17, 1.22, 42.92], [1.16, 5.11, 42.93], [4.94, 5.11, 42.93], [4.93, 1.22, 42.92], [6.82, 5.6, 42.67], [5.29, 3.16, 42.58], [0.8, 3.17, 42.58], [3.05, 1.46, 42.41], [3.05, 7.13, 41.3], [3.05, 3.37, 41.2], [5.32, 0.79, 41.05], [0.78, 0.79, 41.05], [4.54, 5.4, 41.03], [1.56, 5.41, 41.03], [6.81, 2.83, 40.88], [6.82, 6.82, 40.78], [6.81, 4.74, 39.65], [4.57, 3.04, 39.52], [1.53, 3.04, 39.52], [3.05, 0.62, 39.42], [1.17, 4.97, 39.16], [1.17, 1.1, 39.16], [4.93, 1.1, 39.16], [4.93, 4.97, 39.16], [6.81, 1.58, 38.9], [5.3, 6.91, 38.8], [0.8, 6.91, 38.8], [3.05, 5.21, 38.66], [3.05, 3.13, 37.54], [3.05, 7.11, 37.44], [5.32, 4.54, 37.29], [0.78, 4.54, 37.29], [4.54, 1.41, 37.26], [1.56, 1.41, 37.26], [6.81, 6.58, 37.11], [6.82, 2.82, 37.01], [6.81, 0.74, 35.88], [4.57, 6.79, 35.75], [1.53, 6.79, 35.75], [3.05, 4.37, 35.65], [1.17, 0.97, 35.39], [1.17, 4.85, 35.39], [4.93, 4.85, 35.39], [4.93, 0.97, 35.39], [6.81, 5.33, 35.13], [5.3, 2.91, 35.03], [0.8, 2.91, 35.03], [3.05, 1.21, 34.9], [3.05, 6.87, 33.75], [3.02, 3.11, 33.7], [5.32, 0.5, 33.48], [0.73, 0.54, 33.53], [4.64, 5.24, 33.48], [1.5, 5.17, 33.48], [6.79, 2.68, 33.29], [6.85, 6.55, 33.27], [6.82, 4.59, 31.98], [4.64, 2.85, 32.09], [1.45, 2.83, 32.06], [3.03, 0.57, 32.0], [1.15, 4.74, 31.52], [1.06, 0.89, 31.66], [4.94, 0.9, 31.57], [4.97, 4.8, 31.57], [6.77, 1.35, 31.3], [5.13, 6.71, 30.94], [0.9, 6.68, 31.21], [3.06, 5.06, 31.32], [3.1, 2.93, 30.54], [2.95, 7.06, 30.23], [4.96, 4.19, 29.69], [1.4, 4.12, 29.6], [4.3, 1.24, 29.67], [1.6, 1.1, 29.83], [1.51, 5.68, 28.02], [5.94, 2.05, 28.33]], "largest_force_eV_per_A": 0.054}, "notes_on_the_results": {"warnings": ["The joined cell has rearranged, moving an atom of Na in NaMgF₃ by 2.8 Å, and another search could end elsewhere.", "The crystals have begun to react or mix, and the values include that. These atoms have lost at least half of their shortest bonds to their own crystal, and are bonded to the other: 1 Na of NaMgF₃ (from F to O)."]}, "run_times": ["structure search with the learned potential PET-MAD and D3 (188 atoms): 614 s on 16 vCPUs (AMD EPYC).", "r²SCAN+rVV10 potentials and edges of a bulk crystal in our DFT code, 2 runs (20 to 22 atoms): 5 to 7 s each on 16 vCPUs (AMD EPYC).", "HSE06 band edges of a bulk crystal in our DFT code (22 atoms): 7 s on 60 vCPUs (AMD EPYC).", "HSE06 band edges of a bulk crystal in our DFT code (20 atoms): 13 s on 16 vCPUs (AMD EPYC).", "r²SCAN+rVV10 relaxation of a slab in our DFT code, 5 runs (88 to 188 atoms): 77 to 575 s each on 16 vCPUs (Intel Xeon).", "r²SCAN+rVV10 single point of a slab in our DFT code, 5 runs (88 to 188 atoms): 82 to 604 s each on 16 vCPUs (AMD EPYC, Intel Xeon)."]}